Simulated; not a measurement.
{"formula": "La3Ni4In4", "space_group": "Immm", "property": "orbital make-up of the electronic states", "method": {"name": "r²SCAN, with Löwdin's projections of the states", "program": "our DFT code", "known_error": "In our tests on 61 crystals, our DFT code and VASP agreed within 0.05 eV on a centre and 1 point on a share nine times in ten, but another choice of orbitals often changes a share by 10 to 60% of itself, and typically moves a centre by 0.1 eV, or by 0.3 for an early metal's d and 0.7 for a metal's p."}, "notes": ["Our DFT code projects the states on free atoms' orbitals, made orthogonal by Löwdin's method, and our own script averages over energy, so counts and shares are approximate.", "A shell's centre is the mean energy of the middle 80% of its filled states, over all its element's atoms, and its marks are the means around their 10% and 90% points. Its count includes its share of the bonds, so a formally empty shell has one too.", "Energies are from the Fermi level, and states are counted down to −12 eV, or −17 for La 5d, In 5s and In 5p. A shell may have gaps between its marks, so its centre is a mean and needn't be a level. Weight in a distant band can pull a mark far out, and the centre too.", "Densities of states are of both spins, and are converged to about 5%, except beside narrow peaks and in dips. Those at the Fermi level are averaged over about 0.1 eV, so beside a steep edge they take in its tail.", "The rest of the states lies in shells that aren't named, such as most elements' outer s, or in no orbital, as between the atoms. Most metals' empty p shells aren't projected on, so their neighbours' counts and shares take in part of that weight.", "The d shell of La is wide enough to take in part of the neighbours' states, so its weight in the filled states and at the Fermi level can be too high.", "The f shell of La is empty in the free atom, so its count is mixed in from other states, and its weight in the filled states and at the Fermi level depends much on the projection.", "These states are calculated without spin–orbit coupling, which would split In 5p."], "values": {"filled_shells": {"La 5d": {"electrons_per_atom": 2.3, "centre_eV": -2.2, "lower_mark_eV": -5.5, "upper_mark_eV": -0.3}, "La 4f": {"electrons_per_atom": 0.2, "centre_eV": -1.35, "lower_mark_eV": -3.0, "upper_mark_eV": -0.2}, "Ni 3d": {"electrons_per_atom": 8.9, "centre_eV": -1.6, "lower_mark_eV": -2.3, "upper_mark_eV": -1.0}, "In 5s": {"electrons_per_atom": 1.1, "centre_eV": -5.86, "lower_mark_eV": -8.0, "upper_mark_eV": -2.2}, "In 5p": {"electrons_per_atom": 2.2, "centre_eV": -2.68, "lower_mark_eV": -6.4, "upper_mark_eV": -0.5}}, "states_at_the_fermi_level_per_eV_per_atom": 0.55, "mean_states_per_eV_per_atom_in_ranges_from_the_fermi_level": {"−1.5 to 0 eV": 1.33, "−0.3 to 0 eV": 0.64, "0 to 0.3 eV": 0.57, "0 to 1.5 eV": 0.61}, "shares_at_the_fermi_level_percent": {"La 5d": 34, "In 5p": 27, "Ni 3d": 24, "La 4f": 4, "In 5s": 2, "the rest": 9}, "states_at_the_fermi_level_per_eV_per_atom_of_its_element": {"La 5d": 0.69, "La 4f": 0.078, "Ni 3d": 0.36, "In 5s": 0.028, "In 5p": 0.41}}, "structure": {"cell": {"a": 4.145, "b": 7.804, "c": 14.475}, "sites": [["La", "2a", 0, 0, 0], ["La", "4j", 0.5, 0, 0.3847], ["Ni", "4h", 0, 0.194, 0.5], ["Ni", "4i", 0, 0, 0.227], ["In", "8l", 0, 0.3071, 0.3261]], "relaxed_in": "r²SCAN", "starting_structure": "a guess, made by putting other elements into a known structure and scaling its cell"}, "ground_state": {"method": "r²SCAN", "program": "our DFT code", "energy_above_hull_meV_per_atom": 72, "magnetic_order": "none"}, "notes_on_the_results": {"notes": ["Within 1.5 eV of the Fermi level the density of states, per eV and atom and averaged over about 0.1 eV, is highest (4.78) at −1.45 eV. It stays above half of that from −1.83 to −1.27 eV, which reaches beyond those 1.5 eV. Within 1.5 eV of the Fermi level it is lowest (0.40) at +1.25 eV."]}, "run_times": {"this_property": ["Our DFT code, r²SCAN single point with density of states (11 atoms, 9×9×9 k-mesh, 17×17×17 k-mesh for the density of states): 91 s on 16 vCPUs (AMD EPYC)."]}}